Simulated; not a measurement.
{"property": "energy of slip along a plane", "host": "FeAl", "host_structure": "B2", "slip": "slip by [0 0 1] on (1 0 0)", "series": ["The slip by [0 0 1] on (1 0 0) in B2 crystals", "Slip in B2 FeAl"], "definition": "It's the generalised stacking-fault energy: the excess over the perfect crystal, for each unit of area, as the crystal above a plane slips on that below. Its highest value is the unstable fault energy, and isn't a dislocation's Peierls barrier. On the straight path the atoms and the cell relax only along the normal. Its second half mirrors its first. No atom relaxes along the vector, and the plane keeps its smallest cell, so a lower route may exist.", "method": "r²SCAN in our DFT code, with plane waves and PAW, in a leaning periodic cell of 16 atoms with no vacuum, and one slip plane in its 23 Å. The learned potential PET-MAD mapped 121 shifts, up to 1.0 Å to either side of the straight path. It found no route over 4% lower, and r²SCAN's top fell by under 2% when it was shaken and freed sideways. The plane waves faded out smoothly about a cutoff of 510 eV, with Gaussian smearing of 0.2 eV, and energies are taken to zero width. It was relaxed on 12×12×1 k-points, and its energy is on 20×20×2 (generalised). r²SCAN gives the perfect crystal a moment of up to 0.81 μB an atom, though it isn't a magnet, so every run was without spin. PBEsol, RPBE and LDA repeated the highest points as single points on r²SCAN's structures, at 390, 390 and 390 eV. The structures were scaled by 0.999 for PBEsol, 1.017 for RPBE and 0.989 for LDA, which brings the pure host to that functional's own volume. As one of a random few per cent, r²SCAN's single points were repeated in VASP 6.6.1, at 520 eV and from our DFT code's moments, on the coarser mesh and with our DFT code's change to the finer one added. There is no spin–orbit coupling, and no vibration or temperature. Neighbours are listed out to 3.00 Å, or to 1.22 times the nearest one's distance if that is more.", "known_errors": "The energy of slip hasn't been checked against measurements. Cells half as long again moved six curves' tops by 0.3% on average. A search on a wider grid, with about four times the points, found no lower unbroken path for any of 20 curves drawn at random.", "geometry_r2SCAN": {"vector_in_the_printed_cells_ang": [0.0, -2.844, 0.0], "its_length_ang": 2.844, "gap_between_the_atomic_planes_ang": 1.422}, "straight_path": {"highest_energy_mJ_per_m2": {"r2SCAN": 2448, "PBEsol": 2380, "RPBE": 2092, "LDA": 2448, "r2SCAN in VASP": 2439}, "agreement": "The methods agree on the sign. They span 356, or 15% of their mean size.", "its_share_of_the_vector": 0.5, "steepest_slope_r2SCAN_GPa": 28.43, "curve_r2SCAN": {"share_of_the_vector": [0.1, 0.2, 0.3, 0.4, 0.5], "energy_mJ_per_m2": [373, 1146, 1847, 2300, 2448], "restoring_stress_GPa": [23.52, 27.72, 20.82, 11.0, 0.0], "expansion_along_the_normal_ang": [0.04, 0.15, 0.25, 0.31, 0.32], "shortest_distance_across_the_plane_ang": ["Fe–Al 2.35", "Fe–Al 2.33", "Fe–Al 2.35", "Fe–Al 2.36", "Fe–Al 2.36"]}, "at_the_highest_point_r2SCAN": {"on_the_coarser_mesh_mJ_per_m2": 2510, "nearest_inequivalent_atoms": [{"element": "Fe", "height_ang": -3.75, "neighbours_ang": "4 Al at 2.456, 4 Al at 2.461, 1 Fe at 2.809, 1 Fe at 2.839, 4 Fe at 2.844", "bader_charge_e": -2.0}, {"element": "Al", "height_ang": -2.34, "neighbours_ang": "4 Fe at 2.450, 4 Fe at 2.456, 1 Al at 2.828, 4 Al at 2.844", "bader_charge_e": 1.97}, {"element": "Fe", "height_ang": -0.94, "neighbours_ang": "2 Al at 2.363, 4 Al at 2.450, 1 Fe at 2.809, 4 Fe at 2.844", "bader_charge_e": -1.55}, {"element": "Al", "height_ang": 0.94, "neighbours_ang": "2 Fe at 2.363, 4 Fe at 2.391, 1 Al at 2.735, 4 Al at 2.844", "bader_charge_e": 1.81}, {"element": "Fe", "height_ang": 2.24, "neighbours_ang": "4 Al at 2.391, 4 Al at 2.474, 4 Fe at 2.844, 1 Fe at 2.860", "bader_charge_e": -2.28}, {"element": "Al", "height_ang": 3.68, "neighbours_ang": "4 Fe at 2.461, 4 Fe at 2.474, 1 Al at 2.735, 1 Al at 2.839, 4 Al at 2.844", "bader_charge_e": 2.04}], "cell_ang": [[2.844, 0.0, 0.0], [0.0, 2.844, 0.0], [0.0, -1.422, 23.073]], "atoms_ang": ["Al 1.422 1.422 0.717", "Fe 0.000 0.000 2.140", "Al 1.422 1.422 3.564", "Fe 0.000 0.000 4.989", "Al 1.422 1.422 6.409", "Fe 0.000 0.000 7.827", "Al 1.422 1.422 9.238", "Fe 0.000 0.000 10.637", "Al 1.422 0.000 12.524", "Fe 0.000 1.422 13.818", "Al 1.422 0.000 15.259", "Fe 0.000 1.422 16.678", "Al 1.422 0.000 18.098", "Fe 0.000 1.422 19.522", "Al 1.422 0.000 20.946", "Fe 0.000 1.422 22.367"]}}, "perfect_crystal_r2SCAN": {"space_group": "Pm-3m (221)", "unstrained_cell_to_which_the_indices_refer": {"a_ang": 2.844, "b_ang": 2.844, "c_ang": 2.844, "alpha": 90.0, "beta": 90.0, "gamma": 90.0}, "bulk_modulus_at_fixed_shape_and_sites_GPa": 196, "atoms": [{"element": "Al", "neighbours_ang": "8 Fe at 2.463, 6 Al at 2.844", "bader_charge_e": 2.01}, {"element": "Fe", "neighbours_ang": "8 Al at 2.463, 6 Fe at 2.844", "bader_charge_e": -2.01}]}, "run_times": ["r²SCAN relaxation of the perfect crystal, in our DFT code (2 atoms): 19 s on 8 vCPUs (AMD EPYC).", "a search of paths of slip on the learned potential PET-MAD (10 atoms): 20 s on 16 vCPUs (Intel Xeon).", "r²SCAN single points of the perfect crystal, in our DFT code (16 atoms): 41 s on 8 vCPUs (AMD EPYC).", "r²SCAN relaxations and single points along a slip, in our DFT code, 2 runs (16 atoms): 69 to 179 s each on 16 vCPUs (AMD EPYC).", "PBEsol search for the perfect crystal's volume, in our DFT code (2 atoms): 4 s on 8 vCPUs (AMD EPYC).", "PBEsol single points on r²SCAN's structures, in our DFT code (16 atoms): 9 s on 16 vCPUs (AMD EPYC).", "RPBE search for the perfect crystal's volume, in our DFT code (2 atoms): 6 s on 8 vCPUs (AMD EPYC).", "RPBE single points on r²SCAN's structures, in our DFT code (16 atoms): 9 s on 16 vCPUs (AMD EPYC).", "LDA search for the perfect crystal's volume, in our DFT code (2 atoms): 4 s on 8 vCPUs (AMD EPYC).", "LDA single points on r²SCAN's structures, in our DFT code (16 atoms): 9 s on 16 vCPUs (AMD EPYC)."]}